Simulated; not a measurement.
{"series": "Ordered monolayers: R–SH → RS* + ½ H₂; bare Al(111); 3.63 molecules per nm²", "what_changes": "the tail", "about": "These values are gathered from the members' own records, and the series may have further members that aren't given here. A pair of members is compared in the methods that have both. The methods disagree on it if two put it in opposite orders, each by more than any stated margin, and it's otherwise too close to tell if one is within that margin. Signs are counted likewise. A percentage is null where the mean size is within the margin. Agreement between methods doesn't show that they're right.", "quantities": [{"quantity": "the energy of the equation, per molecule, in eV", "methods_and_checks": ["Plane-wave PAW DFT in VASP 6.6.1, at 0 K with no vibrations. rev-vdW-DF2 relaxed the structures, and r²SCAN+rVV10, optB88-vdW and BEEF-vdW are single points on those. This slab is thin: in single points with six more planes, three layers bound 0.05 to 0.14 eV (3 to 4%) more weakly, and their changes of work function were up to 0.1 eV (8%) more negative. These calculations missed our marks against measured monolayers, as their changes of work function are off by 69 to 87%, mostly too negative, and their energies are unchecked. A second, harder search of 55 random layers found a packing over 0.1 eV lower for 3 of them, by up to 0.3 eV (16%). It moved their changes of work function, which depend strongly on the packing, by about 0.14 eV (12%) on average, and by up to 1.6 eV."], "members": [{"member": "R = ethyl", "rev-vdW-DF2": -1.3, "r²SCAN+rVV10": -1.28, "optB88-vdW": -1.38, "BEEF-vdW": -1.12}, {"member": "R = butyl", "rev-vdW-DF2": -1.51, "r²SCAN+rVV10": -1.48, "optB88-vdW": -1.64, "BEEF-vdW": -1.29}, {"member": "R = 1H,1H,2H,2H-perfluorohexyl", "rev-vdW-DF2": -1.65, "r²SCAN+rVV10": -1.75, "optB88-vdW": -1.97, "BEEF-vdW": -1.55}, {"member": "R = pentafluorophenyl", "rev-vdW-DF2": -1.43, "r²SCAN+rVV10": -1.5, "optB88-vdW": -1.66, "BEEF-vdW": -1.28}, {"member": "R = phenyl", "rev-vdW-DF2": -1.44, "r²SCAN+rVV10": -1.39, "optB88-vdW": -1.59, "BEEF-vdW": -1.17}, {"member": "R = benzyl", "rev-vdW-DF2": -1.59, "r²SCAN+rVV10": -1.55, "optB88-vdW": -1.76, "BEEF-vdW": -1.33}, {"member": "R = octyl", "rev-vdW-DF2": -1.86, "r²SCAN+rVV10": -1.82, "optB88-vdW": -2.13, "BEEF-vdW": -1.6}, {"member": "R = 1H,1H,2H,2H-perfluorodecyl", "rev-vdW-DF2": -1.82, "r²SCAN+rVV10": -1.97, "optB88-vdW": -2.36, "BEEF-vdW": -1.85}, {"member": "R = 11-aminoundecyl", "rev-vdW-DF2": -2.21, "r²SCAN+rVV10": -2.17, "optB88-vdW": -2.61, "BEEF-vdW": -1.91}, {"member": "R = 11-hydroxyundecyl", "rev-vdW-DF2": -2.19, "r²SCAN+rVV10": -2.14, "optB88-vdW": -2.58, "BEEF-vdW": -1.9}, {"member": "R = undec-10-enyl", "rev-vdW-DF2": -2.06, "r²SCAN+rVV10": -2.03, "optB88-vdW": -2.42, "BEEF-vdW": -1.75}, {"member": "R = undecyl", "rev-vdW-DF2": -2.12, "r²SCAN+rVV10": -2.07, "optB88-vdW": -2.49, "BEEF-vdW": -1.82}, {"member": "R = 12,12,12-trifluorododecyl", "rev-vdW-DF2": -2.26, "r²SCAN+rVV10": -2.24, "optB88-vdW": -2.7, "BEEF-vdW": -1.99}, {"member": "R = biphenyl-4-yl", "rev-vdW-DF2": -1.85, "r²SCAN+rVV10": -1.87, "optB88-vdW": -2.12, "BEEF-vdW": -1.4}, {"member": "R = dodecyl", "rev-vdW-DF2": -2.17, "r²SCAN+rVV10": -2.11, "optB88-vdW": -2.58, "BEEF-vdW": -1.88}, {"member": "R = octadecyl", "rev-vdW-DF2": -2.72, "r²SCAN+rVV10": -2.66, "optB88-vdW": -3.33, "BEEF-vdW": -2.35}], "agreement": {"margin": 0.1, "all methods": {"on_each_member's_sign": {"agree": 16, "disagree": 0}, "on_each_pair's_order": {"agree": 91, "disagree": 1, "too_close_to_tell": 28}}, "r²SCAN+rVV10 against rev-vdW-DF2": {"on_each_member's_sign": {"agree": 16, "disagree": 0}, "on_each_pair's_order": {"agree": 97, "disagree": 0, "too_close_to_tell": 23}, "mean_difference": 0.00938, "mean_absolute_difference_as_percent_of_the_mean_size": 2.8, "mean_absolute_difference_in_changes_between_members_as_percent_of_their_mean_size": 14.0}, "optB88-vdW against rev-vdW-DF2": {"on_each_member's_sign": {"agree": 16, "disagree": 0}, "on_each_pair's_order": {"agree": 100, "disagree": 0, "too_close_to_tell": 20}, "mean_difference": -0.321, "mean_absolute_difference_as_percent_of_the_mean_size": 17.0, "mean_absolute_difference_in_changes_between_members_as_percent_of_their_mean_size": 38.6}, "BEEF-vdW against rev-vdW-DF2": {"on_each_member's_sign": {"agree": 16, "disagree": 0}, "on_each_pair's_order": {"agree": 92, "disagree": 1, "too_close_to_tell": 27}, "mean_difference": 0.249, "mean_absolute_difference_as_percent_of_the_mean_size": 13.4, "mean_absolute_difference_in_changes_between_members_as_percent_of_their_mean_size": 26.7}}}, {"quantity": "the change of work function, in eV", "methods_and_checks": ["Plane-wave PAW DFT in VASP 6.6.1, at 0 K with no vibrations. rev-vdW-DF2 relaxed the structures, and r²SCAN+rVV10, optB88-vdW and BEEF-vdW are single points on those. This slab is thin: in single points with six more planes, three layers bound 0.05 to 0.14 eV (3 to 4%) more weakly, and their changes of work function were up to 0.1 eV (8%) more negative. These calculations missed our marks against measured monolayers, as their changes of work function are off by 69 to 87%, mostly too negative, and their energies are unchecked. A second, harder search of 55 random layers found a packing over 0.1 eV lower for 3 of them, by up to 0.3 eV (16%). It moved their changes of work function, which depend strongly on the packing, by about 0.14 eV (12%) on average, and by up to 1.6 eV."], "members": [{"member": "R = ethyl", "rev-vdW-DF2": -0.86, "r²SCAN+rVV10": -0.95, "optB88-vdW": -0.82, "BEEF-vdW": -0.77}, {"member": "R = butyl", "rev-vdW-DF2": -0.85, "r²SCAN+rVV10": -0.92, "optB88-vdW": -0.8, "BEEF-vdW": -0.78}, {"member": "R = 1H,1H,2H,2H-perfluorohexyl", "rev-vdW-DF2": 0.81, "r²SCAN+rVV10": 0.76, "optB88-vdW": 0.87, "BEEF-vdW": 0.9}, {"member": "R = pentafluorophenyl", "rev-vdW-DF2": 0.88, "r²SCAN+rVV10": 0.78, "optB88-vdW": 0.95, "BEEF-vdW": 0.99}, {"member": "R = phenyl", "rev-vdW-DF2": -0.58, "r²SCAN+rVV10": -0.65, "optB88-vdW": -0.53, "BEEF-vdW": -0.5}, {"member": "R = benzyl", "rev-vdW-DF2": -0.7, "r²SCAN+rVV10": -0.77, "optB88-vdW": -0.66, "BEEF-vdW": -0.63}, {"member": "R = octyl", "rev-vdW-DF2": -0.86, "r²SCAN+rVV10": -0.93, "optB88-vdW": -0.81, "BEEF-vdW": -0.79}, {"member": "R = 1H,1H,2H,2H-perfluorodecyl", "rev-vdW-DF2": 0.48, "r²SCAN+rVV10": 0.42, "optB88-vdW": 0.54, "BEEF-vdW": 0.57}, {"member": "R = 11-aminoundecyl", "rev-vdW-DF2": -0.56, "r²SCAN+rVV10": -0.63, "optB88-vdW": -0.5, "BEEF-vdW": -0.48}, {"member": "R = 11-hydroxyundecyl", "rev-vdW-DF2": -1.29, "r²SCAN+rVV10": -1.36, "optB88-vdW": -1.23, "BEEF-vdW": -1.2}, {"member": "R = undec-10-enyl", "rev-vdW-DF2": -0.58, "r²SCAN+rVV10": -0.65, "optB88-vdW": -0.53, "BEEF-vdW": -0.51}, {"member": "R = undecyl", "rev-vdW-DF2": -0.82, "r²SCAN+rVV10": -0.9, "optB88-vdW": -0.78, "BEEF-vdW": -0.75}, {"member": "R = 12,12,12-trifluorododecyl", "rev-vdW-DF2": 0.21, "r²SCAN+rVV10": 0.14, "optB88-vdW": 0.26, "BEEF-vdW": 0.29}, {"member": "R = biphenyl-4-yl", "rev-vdW-DF2": -0.59, "r²SCAN+rVV10": -0.66, "optB88-vdW": -0.53, "BEEF-vdW": -0.52}, {"member": "R = dodecyl", "rev-vdW-DF2": -0.85, "r²SCAN+rVV10": -0.93, "optB88-vdW": -0.8, "BEEF-vdW": -0.78}, {"member": "R = octadecyl", "rev-vdW-DF2": -0.87, "r²SCAN+rVV10": -0.94, "optB88-vdW": -0.82, "BEEF-vdW": -0.79}], "agreement": {"margin": 0.3, "all methods": {"on_each_member's_sign": {"agree": 15, "disagree": 0, "too_close_to_tell": 1}, "on_each_pair's_order": {"agree": 64, "disagree": 0, "too_close_to_tell": 56}}, "r²SCAN+rVV10 against rev-vdW-DF2": {"on_each_member's_sign": {"agree": 15, "disagree": 0, "too_close_to_tell": 1}, "on_each_pair's_order": {"agree": 64, "disagree": 0, "too_close_to_tell": 56}, "mean_difference": -0.0725, "mean_absolute_difference_as_percent_of_the_mean_size": 9.8, "mean_absolute_difference_in_changes_between_members_as_percent_of_their_mean_size": 1.6}, "optB88-vdW against rev-vdW-DF2": {"on_each_member's_sign": {"agree": 15, "disagree": 0, "too_close_to_tell": 1}, "on_each_pair's_order": {"agree": 64, "disagree": 0, "too_close_to_tell": 56}, "mean_difference": 0.0525, "mean_absolute_difference_as_percent_of_the_mean_size": 7.1, "mean_absolute_difference_in_changes_between_members_as_percent_of_their_mean_size": 1.4}, "BEEF-vdW against rev-vdW-DF2": {"on_each_member's_sign": {"agree": 15, "disagree": 0, "too_close_to_tell": 1}, "on_each_pair's_order": {"agree": 64, "disagree": 0, "too_close_to_tell": 56}, "mean_difference": 0.08, "mean_absolute_difference_as_percent_of_the_mean_size": 10.9, "mean_absolute_difference_in_changes_between_members_as_percent_of_their_mean_size": 1.8}}}]}